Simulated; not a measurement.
{"series": "Pairs of N on a site of O with a defect between the sites in α-Al2O3, at the charge +1", "what_changes": "the partner", "about": "These values are gathered from the members' own records, and the series may have further members that aren't given here. A pair of members is compared in the methods that have both. The methods disagree on it if two put it in opposite orders, each by more than any stated margin, and it's otherwise too close to tell if one is within that margin. Signs are counted likewise. A percentage is null where the mean size is within the margin. Agreement between methods doesn't show that they're right.", "quantities": [{"quantity": "the relaxation volume with the Fermi level tied to the conduction band's edge, in Å³", "methods_and_checks": ["Plane-wave PAW DFT, from supercells' stresses, with each method on its own lattice. Against measurements, and as a share of their mean size, HSE06 missed the volumes of 12 dopants in Si, Ge, GaAs and diamond by 20% on average, the pressure shifts of 16 levels in Si, Ge, GaAs and InP by 19%, and the traceless dipoles of 6 defects in Si and diamond by 26%, with every clear sign right. Most of those levels' shifts are largely the band's own. No other host was checked, and so no oxide or nitride."], "members": [{"member": "an interstitial Cu", "HSE06": 20.2, "DD-r²SCAN": 19.8, "r²SCAN": 20.1}, {"member": "an interstitial H", "HSE06": 12.9, "r²SCAN": 12.6, "HSEsol": 12.5}], "agreement": {"margin": 0.7, "all methods": {"on_each_member's_sign": {"agree": 2, "disagree": 0}, "on_each_pair's_order": {"agree": 1, "disagree": 0}}, "r²SCAN against HSE06": {"on_each_member's_sign": {"agree": 2, "disagree": 0}, "on_each_pair's_order": {"agree": 1, "disagree": 0}, "mean_difference": -0.2, "mean_absolute_difference_as_percent_of_the_mean_size": 1.2, "mean_absolute_difference_in_changes_between_members_as_percent_of_their_mean_size": 2.7}}}]}